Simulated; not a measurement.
{"material": "Fm-3m Mg₂Si(111) on Pnma Sb₂Se₃(100)", "family": "junctions of semiconductors and insulators", "design": {"substrate": "Sb2Se3", "film": "Mg2Si", "fit": 1}, "method": "One abrupt interface between two stoichiometric slabs in vacuum, at 0 K, with the film strained to the substrate. Indices are on the axes of each space group's standard setting. Each crystal was relaxed beforehand in r²SCAN+rVV10 in VASP. The learned potential PET-MAD ranked its faces and endings, and with D3 chose the arrangement, and but for magnetic metals and some other magnets set the film's thinning and inner displacements and each slab's far face, which DFT holds as they are. r²SCAN+rVV10 in our DFT code (PAW, 480 eV, dipole correction) relaxed up to 6 Å on each side of the interface, and the same atoms of each slab alone, for up to three pairs of endings. The values are those of the pair with the highest work of separation less the cost of its two cuts, which is the potential's less what the bare slabs gain in DFT. Band edges are those of the unstrained bulk crystals in HSE06, plus any spin–orbit shift from r²SCAN in VASP, lined up by the atoms' potentials in each slab's middle, and followed to the interface along any field there.", "check_against_measurements": {"summary": "The valence offsets were compared with published measurements on 103 pairs, whatever face was measured, and the conduction offsets on 40, many of them derived from measured gaps. They were 0.91 and 0.93 eV off (root mean square). Half of the valence offsets were within 0.38 eV, but 19 missed by over 1 eV, and the worst by 3.9 eV. Sorted afterwards, those with a face that is said to be made neutral by a partly filled plane, or with a warning of a field, did no better than predicting no change, and those with a gap of over 6 eV were about 1.2 eV off. The work and the dipole are unchecked. About a fifth of the library was added after this comparison: most of its magnets, ordered alloys and semimetals, every crystal of over 24 atoms, and those with Pr, Nd or a noble gas.", "properties": {"valence offset": {"bar": "missed, with a mean error in a change of 0.92 eV, against a bar of 0.35 and 1.76 for predicting no change", "least_change_taken_as_resolved": "0.95 eV"}, "conduction offset": {"bar": "missed, with a mean error in a change of 0.70 eV, against a bar of 0.35 and 1.42 for predicting no change", "least_change_taken_as_resolved": "0.95 eV"}}}, "known_limit": "Our DFT code often warns that a k-mesh, which is shifted off Γ, lacks the crystal's symmetry. For 107 bulk crystals with that warning, the HSE06 gaps were within 0.1 eV of VASP's. Its effect on the slabs is untested.", "warnings": ["Nothing tests how far the two crystals would react in time, or whether this interface could be grown. Other faces, endings or oxygen contents can give very different values."], "substrate": {"formula": "Sb2Se3", "space_group": "Pnma", "lattice_lengths_A": [11.993, 3.991, 11.636], "face": "(100)", "cells_in_the_ending": 1, "outer_planes_before_relaxing": "Se, SbSe at 0.9 Å, SbSe at 2.0 Å, SbSe at 3.0 Å", "on_the_relaxed_bare_face": "each element's outermost atom lies at a depth of 0.0 Å for Se and 0.9 Å for Sb", "hse06_gap_eV": 1.34, "r2scan_rvv10_gap_without_spin_orbit_coupling_eV": 1.12, "spin_orbit_coupling_included": true, "bare_ionisation_energy_eV": 5.47, "bare_electron_affinity_eV": 4.13}, "film": {"formula": "Mg2Si", "space_group": "Fm-3m", "lattice_lengths_A": [6.322, 6.322, 6.322], "face": "(111)", "cells_in_the_ending": 1, "outer_planes_before_relaxing": "Mg, Si at 0.9 Å, Mg at 1.8 Å", "on_the_relaxed_bare_face": "each element's outermost atom lies at a depth of 0.0 Å for Mg and 0.6 Å for Si", "note": "The lattice lengths are the unstrained crystal's, and the bare levels the strained film's.", "hse06_gap_eV": 0.54, "r2scan_rvv10_gap_without_spin_orbit_coupling_eV": 0.4, "spin_orbit_coupling_included": false, "bare_ionisation_energy_eV": 3.78, "bare_electron_affinity_eV": 3.25}, "fit": "5 cells of Mg₂Si(111) on 2 of Sb₂Se₃(100), with [1-21] along [010], in 92.9 Å² and 185 atoms; the film is strained by +4.1% and +3.1% in the plane and −1.3% along its normal", "values": {"valence_offset_eV": 0.92, "conduction_offset_eV": 0.12, "work_of_separation_J_per_m2": 0.45, "shortest_distance_across_A": 2.6, "interface_dipole_eV": -0.77, "alignment": "between types I and II, as the two conduction edges are nearly level"}, "standard_errors": {}, "definitions": {"valence_offset_eV": "The film's valence edge less the substrate's.", "conduction_offset_eV": "The film's conduction edge less the substrate's.", "work_of_separation_J_per_m2": "The energy to part the interface into two relaxed slabs, with the film still strained.", "shortest_distance_across_A": "The shortest distance between an atom of the substrate and one of the film.", "interface_dipole_eV": "How far joining raises the film's levels against the substrate's, from where a common vacuum level puts them."}, "search": ["the learned potential PET-MAD, with D3's dispersion, relaxed 32 placings, and has a work of separation of 0.56 J/m² for this one", "Sb₂Se₃ ends, before relaxing and in one cell of its face, in Se, SbSe at 0.9 Å, SbSe at 2.0 Å, SbSe at 3.0 Å", "Mg₂Si ends, before relaxing and in one cell of its face, in Mg, Si at 0.9 Å, Mg at 1.8 Å"], "other_endings": [], "bonding": "shortest distance across 2.60 Å (Mg–Se, the film's atom first); contacts within 1.17 times their covalent radii and 0.7 Å of both atoms' shortest: Mg–Se 3.2 per nm² at 2.60–2.69 Å, Si–Sb 1.1 per nm² at 2.79 Å, Mg–Sb 1.1 per nm² at 3.03 Å", "structure": {"cell_A": [[-7.983, 0.0, 0.0], [-3.991, -11.636, 0.0], [0.0, 0.0, 61.44]], "symbols": "Se Sb Se Se Sb Sb Se Se Sb Se Se Sb Se Se Sb Sb Se Se Sb Se Se Sb Se Se Sb Sb Se Se Sb Se Se Sb Se Se Sb Sb Se Se Sb Se Se Sb Se Se Sb Sb Se Se Sb Se Se Sb Se Se Sb Sb Se Se Sb Se Se Sb Se Se Sb Sb Se Se Sb Se Se Sb Se Se Sb Sb Se Se Sb Se Mg Si Mg Mg Si Mg Mg Si Mg Mg Si Mg Mg Si Mg Mg Si Mg Mg Si Mg Mg Si Mg Mg Si Mg Mg Si Mg Mg Si Mg Mg Si Mg Mg Si Mg Mg Si Mg Mg Si Mg Mg Si Mg Mg Si Mg Mg Si Mg Mg Si Mg Mg Si Mg Mg Si Mg Mg Si Mg Mg Si Mg Mg Si Mg Mg Si Mg Mg Si Mg Mg Si Mg Mg Si Mg Mg Si Mg Mg Si Mg Mg Si Mg Mg Si Mg Mg Si Mg Mg Si Mg Mg Si Mg", "substrate_atoms": 80, "positions_from_the_learned_potential_A": [[-6.99, -9.42, 6.61], [-5.0, -11.11, 7.48], [-5.0, -6.36, 7.42], [-6.99, -1.55, 8.6], [-6.99, -7.59, 8.67], [-4.99, -3.76, 9.59], [-4.99, -10.14, 9.86], [-6.99, -5.22, 10.69], [-6.99, -0.42, 10.93], [-4.99, -2.25, 11.76], [-6.99, -8.07, 12.71], [-4.99, -6.26, 13.49], [-4.99, -11.0, 13.7], [-6.99, -4.33, 14.59], [-6.99, -9.64, 14.87], [-4.99, -2.0, 15.59], [-4.99, -7.3, 15.87], [-6.99, -0.63, 16.76], [-6.99, -5.38, 16.97], [-4.99, -3.57, 17.75], [-6.99, -9.39, 18.71], [-4.99, -11.2, 19.49], [-4.99, -6.45, 19.7], [-6.99, -1.49, 20.59], [-6.99, -7.81, 20.87], [-4.99, -3.82, 21.59], [-4.99, -10.15, 21.87], [-6.99, -5.18, 22.76], [-6.99, -0.44, 22.97], [-4.99, -2.25, 23.75], [-6.91, -8.1, 24.65], [-4.94, -6.38, 25.29], [-4.91, -11.01, 25.79], [-6.98, -4.14, 26.64], [-6.91, -9.59, 26.87], [-4.81, -1.57, 27.74], [-4.99, -7.26, 27.85], [-7.02, -0.71, 28.92], [-6.93, -5.44, 29.07], [-4.84, -3.67, 29.59], [-10.98, -9.42, 6.61], [-8.99, -11.11, 7.48], [-8.99, -6.36, 7.42], [-2.99, -1.55, 8.6], [-3.0, -7.59, 8.67], [-8.99, -3.76, 9.59], [-8.98, -10.14, 9.86], [-3.0, -5.22, 10.69], [-3.0, -0.42, 10.93], [-1.0, -2.25, 11.76], [-2.99, -8.07, 12.71], [-8.98, -6.26, 13.49], [-8.98, -11.0, 13.7], [-2.99, -4.33, 14.59], [-10.98, -9.64, 14.87], [-1.0, -2.0, 15.59], [-8.98, -7.3, 15.87], [-2.99, -0.63, 16.76], [-2.99, -5.38, 16.97], [-8.98, -3.57, 17.75], [-10.98, -9.39, 18.71], [-8.98, -11.2, 19.49], [-8.98, -6.45, 19.7], [-2.99, -1.49, 20.59], [-2.99, -7.81, 20.87], [-8.98, -3.82, 21.59], [-8.98, -10.15, 21.87], [-2.99, -5.18, 22.76], [-2.99, -0.44, 22.97], [-1.0, -2.25, 23.75], [-2.91, -8.04, 24.75], [-8.91, -6.04, 25.47], [-8.97, -10.95, 25.76], [-2.91, -4.37, 26.5], [-10.98, -9.61, 26.91], [-8.75, -2.23, 27.48], [-8.82, -7.25, 27.83], [-3.06, -0.21, 29.05], [-2.95, -5.55, 28.83], [-8.92, -3.65, 29.72], [-5.04, -11.12, 54.83], [-10.36, -11.12, 54.24], [-7.7, -1.81, 53.27], [-10.37, -11.12, 51.49], [-7.7, -1.81, 50.58], [-5.04, -11.12, 49.71], [-7.71, -1.81, 47.88], [-5.04, -11.12, 47.0], [-10.37, -11.12, 46.11], [-5.05, -11.12, 44.28], [-10.37, -11.12, 43.4], [-7.71, -1.81, 42.51], [-10.37, -11.12, 40.68], [-7.71, -1.81, 39.8], [-5.04, -11.12, 38.91], [-7.71, -1.81, 37.08], [-5.04, -11.11, 36.22], [-10.38, -11.1, 35.26], [-5.06, -11.2, 33.44], [-10.37, -11.12, 32.55], [-7.68, -1.84, 31.5], [-5.04, -1.81, 54.83], [-2.38, -1.81, 54.24], [-3.71, -4.14, 53.27], [-2.38, -1.81, 51.49], [-3.71, -4.14, 50.58], [-5.04, -1.81, 49.71], [-3.72, -4.14, 47.88], [-5.04, -1.81, 47.0], [-2.38, -1.81, 46.11], [-5.05, -1.81, 44.28], [-2.38, -1.81, 43.4], [-3.71, -4.14, 42.51], [-2.38, -1.81, 40.68], [-3.71, -4.14, 39.8], [-5.04, -1.81, 38.91], [-3.72, -4.14, 37.08], [-5.06, -1.8, 36.24], [-2.41, -1.81, 35.33], [-5.08, -1.77, 33.5], [-2.39, -1.8, 32.69], [-3.73, -4.05, 31.93], [-5.04, -6.46, 54.83], [-2.38, -6.47, 54.24], [-3.71, -8.79, 53.27], [-2.38, -6.47, 51.49], [-3.71, -8.79, 50.58], [-5.04, -6.47, 49.71], [-3.72, -8.79, 47.88], [-5.04, -6.47, 47.0], [-2.38, -6.47, 46.11], [-5.05, -6.47, 44.28], [-2.38, -6.47, 43.4], [-3.71, -8.79, 42.51], [-2.38, -6.47, 40.68], [-3.71, -8.79, 39.8], [-5.04, -6.47, 38.91], [-3.72, -8.79, 37.08], [-5.03, -6.48, 36.22], [-2.37, -6.48, 35.25], [-5.05, -6.44, 33.48], [-2.39, -6.47, 32.52], [-3.72, -8.81, 31.91], [-9.03, -4.14, 54.83], [-6.37, -4.14, 54.24], [-7.7, -6.47, 53.27], [-6.37, -4.14, 51.49], [-7.7, -6.47, 50.58], [-9.04, -4.14, 49.71], [-7.71, -6.47, 47.88], [-9.04, -4.14, 47.0], [-6.38, -4.14, 46.11], [-9.04, -4.14, 44.28], [-6.37, -4.14, 43.4], [-7.71, -6.47, 42.51], [-6.38, -4.14, 40.68], [-7.71, -6.47, 39.8], [-9.04, -4.14, 38.91], [-7.71, -6.47, 37.08], [-9.05, -4.15, 36.25], [-6.39, -4.15, 35.36], [-9.01, -4.05, 33.52], [-6.41, -4.14, 32.72], [-7.69, -6.46, 31.89], [-9.03, -8.79, 54.83], [-6.37, -8.79, 54.24], [-7.7, -11.12, 53.27], [-6.37, -8.79, 51.49], [-7.7, -11.12, 50.58], [-9.04, -8.79, 49.71], [-7.71, -11.12, 47.88], [-9.04, -8.79, 47.0], [-6.38, -8.79, 46.11], [-9.04, -8.79, 44.28], [-6.37, -8.79, 43.4], [-7.71, -11.12, 42.51], [-6.38, -8.79, 40.68], [-7.71, -11.12, 39.8], [-9.04, -8.79, 38.91], [-7.71, -11.12, 37.08], [-9.02, -8.79, 36.2], [-6.36, -8.8, 35.24], [-8.99, -8.87, 33.43], [-6.37, -8.81, 32.51], [-7.71, -11.25, 31.56]], "relaxed_positions_A": [[-6.99, -9.42, 6.61], [-5.0, -11.11, 7.48], [-5.0, -6.36, 7.42], [-6.99, -1.55, 8.6], [-6.99, -7.59, 8.67], [-4.99, -3.76, 9.59], [-4.99, -10.14, 9.86], [-6.99, -5.22, 10.69], [-6.99, -0.42, 10.93], [-4.99, -2.25, 11.76], [-6.99, -8.07, 12.71], [-4.99, -6.26, 13.49], [-4.99, -11.0, 13.7], [-6.99, -4.33, 14.59], [-6.99, -9.64, 14.87], [-4.99, -2.0, 15.59], [-4.99, -7.3, 15.87], [-6.99, -0.63, 16.76], [-6.99, -5.38, 16.97], [-4.99, -3.57, 17.75], [-6.99, -9.39, 18.71], [-4.99, -11.2, 19.49], [-4.99, -6.45, 19.7], [-6.99, -1.49, 20.59], [-6.99, -7.81, 20.87], [-4.99, -3.82, 21.59], [-4.99, -10.15, 21.87], [-6.99, -5.18, 22.76], [-6.99, -0.44, 22.97], [-4.99, -2.25, 23.75], [-6.82, -8.04, 24.69], [-4.8, -6.41, 25.4], [-4.84, -10.98, 25.74], [-6.89, -4.07, 26.67], [-6.82, -9.63, 26.85], [-4.8, -1.46, 27.6], [-4.87, -7.34, 27.89], [-6.96, -0.65, 28.81], [-6.75, -4.97, 29.89], [-4.65, -3.47, 29.63], [-10.98, -9.42, 6.61], [-8.99, -11.11, 7.48], [-8.99, -6.36, 7.42], [-2.99, -1.55, 8.6], [-3.0, -7.59, 8.67], [-8.99, -3.76, 9.59], [-8.98, -10.14, 9.86], [-3.0, -5.22, 10.69], [-3.0, -0.42, 10.93], [-1.0, -2.25, 11.76], [-2.99, -8.07, 12.71], [-8.98, -6.26, 13.49], [-8.98, -11.0, 13.7], [-2.99, -4.33, 14.59], [-10.98, -9.64, 14.87], [-1.0, -2.0, 15.59], [-8.98, -7.3, 15.87], [-2.99, -0.63, 16.76], [-2.99, -5.38, 16.97], [-8.98, -3.57, 17.75], [-10.98, -9.39, 18.71], [-8.98, -11.2, 19.49], [-8.98, -6.45, 19.7], [-2.99, -1.49, 20.59], [-2.99, -7.81, 20.87], [-8.98, -3.82, 21.59], [-8.98, -10.15, 21.87], [-2.99, -5.18, 22.76], [-2.99, -0.44, 22.97], [-1.0, -2.25, 23.75], [-2.82, -8.02, 24.7], [-8.72, -5.91, 25.64], [-8.87, -10.92, 25.69], [-2.84, -4.36, 26.57], [-10.89, -9.47, 26.89], [-8.65, -2.27, 27.42], [-8.79, -7.29, 27.88], [-3.03, -0.2, 29.0], [-2.84, -5.71, 28.83], [-8.9, -3.45, 29.82], [-5.13, -11.2, 54.84], [-10.45, -11.21, 54.25], [-7.79, -1.9, 53.28], [-10.45, -11.21, 51.5], [-7.79, -1.9, 50.58], [-5.13, -11.2, 49.72], [-7.79, -1.9, 47.89], [-5.13, -11.21, 47.01], [-10.45, -11.2, 46.12], [-5.13, -11.21, 44.29], [-10.45, -11.21, 43.41], [-7.79, -1.9, 42.52], [-10.46, -11.21, 40.69], [-7.79, -1.9, 39.81], [-5.13, -11.2, 38.92], [-7.79, -1.9, 37.09], [-5.13, -11.18, 36.23], [-10.49, -11.2, 35.29], [-5.17, -11.23, 33.51], [-10.45, -11.19, 32.52], [-7.84, -1.73, 31.58], [-5.13, -1.9, 54.84], [-2.47, -1.9, 54.25], [-3.8, -4.22, 53.28], [-2.47, -1.9, 51.5], [-3.8, -4.22, 50.58], [-5.13, -1.9, 49.72], [-3.8, -4.23, 47.89], [-5.13, -1.9, 47.01], [-2.47, -1.9, 46.12], [-5.13, -1.9, 44.29], [-2.47, -1.9, 43.41], [-3.8, -4.22, 42.52], [-2.47, -1.9, 40.69], [-3.8, -4.22, 39.81], [-5.13, -1.9, 38.92], [-3.8, -4.23, 37.09], [-5.16, -1.92, 36.19], [-2.48, -1.87, 35.36], [-5.12, -1.76, 33.47], [-2.46, -1.84, 32.71], [-3.73, -4.11, 31.98], [-5.13, -6.55, 54.84], [-2.47, -6.55, 54.25], [-3.8, -8.88, 53.28], [-2.47, -6.55, 51.5], [-3.8, -8.88, 50.58], [-5.13, -6.55, 49.72], [-3.8, -8.88, 47.89], [-5.13, -6.55, 47.01], [-2.47, -6.55, 46.12], [-5.13, -6.55, 44.29], [-2.47, -6.55, 43.41], [-3.8, -8.88, 42.52], [-2.47, -6.55, 40.69], [-3.8, -8.88, 39.81], [-5.13, -6.55, 38.92], [-3.8, -8.88, 37.09], [-5.12, -6.55, 36.19], [-2.44, -6.56, 35.26], [-5.09, -6.6, 33.46], [-2.49, -6.56, 32.47], [-3.8, -8.92, 31.84], [-9.12, -4.22, 54.84], [-6.46, -4.22, 54.25], [-7.79, -6.55, 53.28], [-6.46, -4.22, 51.5], [-7.79, -6.55, 50.58], [-9.12, -4.22, 49.72], [-7.79, -6.55, 47.89], [-9.12, -4.22, 47.01], [-6.46, -4.22, 46.12], [-9.13, -4.23, 44.29], [-6.46, -4.22, 43.41], [-7.79, -6.55, 42.52], [-6.46, -4.23, 40.69], [-7.79, -6.55, 39.81], [-9.12, -4.22, 38.92], [-7.79, -6.55, 37.09], [-9.12, -4.24, 36.21], [-6.46, -4.26, 35.37], [-9.1, -4.11, 33.51], [-6.5, -4.27, 32.58], [-7.84, -6.69, 32.12], [-9.12, -8.88, 54.84], [-6.46, -8.88, 54.25], [-7.79, -11.2, 53.28], [-6.46, -8.88, 51.5], [-7.79, -11.21, 50.58], [-9.12, -8.88, 49.72], [-7.79, -11.21, 47.89], [-9.12, -8.88, 47.01], [-6.46, -8.88, 46.12], [-9.13, -8.88, 44.29], [-6.46, -8.88, 43.41], [-7.79, -11.2, 42.52], [-6.46, -8.88, 40.69], [-7.79, -11.21, 39.81], [-9.12, -8.88, 38.92], [-7.79, -11.21, 37.09], [-9.12, -8.88, 36.19], [-6.45, -8.88, 35.28], [-9.1, -9.05, 33.47], [-6.44, -8.93, 32.52], [-7.75, -11.29, 31.51]], "largest_force_eV_per_A": 0.02}, "run_times": ["structure search with the learned potential PET-MAD and D3 (185 atoms): 260 s on 16 vCPUs (AMD EPYC).", "r²SCAN+rVV10 potentials and edges of a bulk crystal in our DFT code, 2 runs (3 to 20 atoms): 5 to 27 s each on 16 vCPUs (AMD EPYC).", "HSE06 band edges of a bulk crystal in our DFT code, 2 runs (3 to 20 atoms): 7 to 43 s each on 16 vCPUs (AMD EPYC).", "r²SCAN+rVV10 relaxation of a slab in our DFT code, 3 runs (80 to 185 atoms): 33 to 693 s each on 16 vCPUs (AMD EPYC).", "r²SCAN+rVV10 single point of a slab in our DFT code, 3 runs (80 to 185 atoms): 66 to 312 s each on 16 vCPUs (AMD EPYC)."]}